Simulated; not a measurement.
{"series": "Adsorption of SiCl4 on bixbyite In₂O₃(111)", "what_changes": "how the surface is ended", "about": "These values are gathered from the members' own records, and the series may have further members that aren't given here. A pair of members is compared in the methods that have both. The methods disagree on it if two put it in opposite orders, each by more than any stated margin, and it's otherwise too close to tell if one is within that margin. Signs are counted likewise. A percentage is null where the mean size is within the margin. Agreement between methods doesn't show that they're right.", "quantities": [{"quantity": "adsorption energy, in eV", "methods_and_checks": ["Plane-wave PAW DFT, with one adsorbate in a periodic slab's cell. A learned potential proposed the poses, r²SCAN+rVV10 relaxed the best, and the other functionals took its lowest structure, which they relaxed again on metals and left as it was elsewhere, so another form may be lower in them. Each value is for the lowest structure found in which the adsorbate stays whole, counted from the clean slab and the free adsorbate, and is negative for binding. A member that reacted in every start, or in effect in its lowest structure, is missing. Reactions weren't searched for and no barrier was calculated, so a member with no remark on a lower product may be only metastable too. Members can also differ in their cell, as each one's coverage shows, and unlike surfaces in their slab's thickness and in how fully they're ended."], "members": [{"member": "bare bixbyite In₂O₃(111)", "note": "0.6 per nm²; Cl partly bonded to the surface's In at 3.10 Å; the search also met a lower product of a reaction, at -3.28 eV in r²SCAN+rVV10; its class is unchecked against measurements", "r²SCAN+rVV10": -0.73, "rev-vdW-DF2": -0.53, "RPBE-D3": -0.54, "HSE06-D3": -0.84, "ωB97M-V": -0.77}, {"member": "fluorinated bixbyite In₂O₃(111), with 3.4 bridging F per nm²", "note": "0.6 per nm²; Si bonded to the surface's F at 1.64 Å, with 2 In–F bonds of the slab opened; the search also met a lower product of a reaction, at -1.98 eV in r²SCAN+rVV10; its class is unchecked against measurements", "r²SCAN+rVV10": -1.08, "rev-vdW-DF2": -0.68, "RPBE-D3": -0.37, "HSE06-D3": -1.17, "ωB97M-V": -1.09}, {"member": "fluorinated bixbyite In₂O₃(111), with 10.1 F per nm²", "note": "0.6 per nm²; Si bonded to the surface's F at 1.69 Å, with 1 In–F bond of the slab opened; the search also met a lower product of a reaction, at -2.25 eV in r²SCAN+rVV10; its class is unchecked against measurements", "r²SCAN+rVV10": -0.72, "rev-vdW-DF2": -0.4, "RPBE-D3": -0.09, "HSE06-D3": -0.72, "ωB97M-V": -0.76}, {"member": "hydroxylated bixbyite In₂O₃(111), with 3.4 bridging OH per nm²", "note": "0.6 per nm²; Si bonded to the surface's O at 1.62 Å, hydrogen-bonded, with 1 Si–Cl bond much stretched, with 1 In–O bond of the slab opened; the search also met a lower product of a reaction, at -2.89 eV in r²SCAN+rVV10; its class is unchecked against measurements; its own record has a doubt", "r²SCAN+rVV10": -1.51, "rev-vdW-DF2": -1.19, "RPBE-D3": -1.05, "HSE06-D3": -1.73, "ωB97M-V": -1.55}], "agreement": {"margin": 0.05, "all methods": {"on_each_member's_sign": {"agree": 4, "disagree": 0}, "on_each_pair's_order": {"agree": 4, "disagree": 1, "too_close_to_tell": 1}}, "rev-vdW-DF2 against r²SCAN+rVV10": {"on_each_member's_sign": {"agree": 4, "disagree": 0}, "on_each_pair's_order": {"agree": 5, "disagree": 0, "too_close_to_tell": 1}, "mean_difference": 0.31, "mean_absolute_difference_as_percent_of_the_mean_size": 30.7, "mean_absolute_difference_in_changes_between_members_as_percent_of_their_mean_size": 22.1}, "RPBE-D3 against r²SCAN+rVV10": {"on_each_member's_sign": {"agree": 4, "disagree": 0}, "on_each_pair's_order": {"agree": 4, "disagree": 1, "too_close_to_tell": 1}, "mean_difference": 0.497, "mean_absolute_difference_as_percent_of_the_mean_size": 49.3, "mean_absolute_difference_in_changes_between_members_as_percent_of_their_mean_size": 63.6}, "HSE06-D3 against r²SCAN+rVV10": {"on_each_member's_sign": {"agree": 4, "disagree": 0}, "on_each_pair's_order": {"agree": 5, "disagree": 0, "too_close_to_tell": 1}, "mean_difference": -0.105, "mean_absolute_difference_as_percent_of_the_mean_size": 10.4, "mean_absolute_difference_in_changes_between_members_as_percent_of_their_mean_size": 25.0}, "ωB97M-V against r²SCAN+rVV10": {"on_each_member's_sign": {"agree": 4, "disagree": 0}, "on_each_pair's_order": {"agree": 5, "disagree": 0, "too_close_to_tell": 1}, "mean_difference": -0.0325, "mean_absolute_difference_as_percent_of_the_mean_size": 3.2, "mean_absolute_difference_in_changes_between_members_as_percent_of_their_mean_size": 3.3}}}]}